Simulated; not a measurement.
{"formula": "CaY2Si2S8", "space_group": "Cc", "property": "band gap", "method": {"name": "HSE06, without phonons or spin–orbit coupling, but for the values that name the coupling", "program": "dft", "known_error": "In our tests on 150 semiconductors to which it gave 1 to 4 eV, HSE06 missed the measured gap by 0.3 eV on average, and was up to about 1 eV too narrow in ionic ones."}, "notes": ["HSE06's band edges were sought on its k-mesh, at points where the ground state's bands lie at or near their edges, and where its own levels pointed to a narrower gap. So a place that symmetry doesn't fix is usually taken from those bands, and is only rough.", "Coordinates of k are in the reciprocal axes of the conventional cell."], "values": {"band_gap_eV": 3.75, "gap_type": "indirect", "valence_top_at": "Γ", "conduction_bottom_at": "near k = (0.42, 0.5, −0.17)", "least_direct_gap_eV": 3.78, "least_direct_gap_at": "near k = (0.33, 0.43, −0.14)", "band_gap_with_spin_orbit_eV": 3.74}, "structure": {"cell": {"a": 15.19, "b": 8.935, "c": 9.961, "beta": 120.45}, "sites": [["Ca", "4a", 0, 0.0752, 0], ["Y", "4a", 0.1661, 0.4325, 0.4824], ["Y", "4a", 0.3204, 0.0993, 0.9935], ["Si", "4a", 0.0773, 0.2625, 0.7179], ["Si", "4a", 0.2551, 0.2392, 0.2664], ["S", "4a", 0.0951, 0.0502, 0.8198], ["S", "4a", 0.1069, 0.3223, 0.182], ["S", "4a", 0.2263, 0.3467, 0.7924], ["S", "4a", 0.26, 0.0155, 0.2013], ["S", "4a", 0.3263, 0.3711, 0.1696], ["S", "4a", 0.3324, 0.2503, 0.5132], ["S", "4a", 0.494, 0.2414, 0.9708], ["S", "4a", 0.4981, 0.0934, 0.2878]], "relaxed_in": "r²SCAN", "starting_structure": "a guess, made by putting other elements into another crystal's structure, and relaxing or resizing it with learned potentials"}, "ground_state": {"method": "r²SCAN", "program": "dft", "energy_above_hull_meV_per_atom": 4, "band_gap_eV": 3.11, "magnetic_order": "none"}, "notes_on_the_results": {"notes": ["The gap with spin–orbit coupling is HSE06's, less the 0.01 eV that the coupling takes from the gap in r²SCAN on this structure."]}, "run_times": {"this_property": ["HSE06 single point with band energies (26 atoms, 16 k-points, bands at 6 k-points): 69 s on 16 vCPUs (AMD EPYC).", "r²SCAN+SOC single point with band energies (26 atoms, 24 k-points, with a search for the band edges over many further k-points): 2.9 min on 16 vCPUs (AMD EPYC).", "Together these used 65 vCPU-minutes.", "Of these, the runs added for a study of the band edges with spin–orbit coupling (methods run: r²SCAN+SOC) used 46 vCPU-minutes.", "A calculation may also rest on runs that weren't added for it."]}}